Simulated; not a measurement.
{"series": "Single impacts of Ar at 75 eV on monoclinic HfO₂(-111), along the normal, aimed at a point 0.1 Å from the highest atom of the first element in the host's formula", "what_changes": "the surface's ending or coverage, and with it the atoms at the aim", "about": "These values are gathered from the members' own records, and the series may have further members that aren't given here. A pair of members is compared in the methods that have both. The methods disagree on it if two put it in opposite orders, each by more than any stated margin, and it's otherwise too close to tell if one is within that margin. Signs are counted likewise. A percentage is null where the mean size is within the margin. Agreement between methods doesn't show that they're right.", "quantities": [{"quantity": "the share of its energy that the projectile takes away, in %", "methods_and_checks": ["Each value is from one trajectory of a neutral atom into a slab at rest, by Born–Oppenheimer dynamics in VASP in the functional that is named. It hasn't been checked against measurements. The periodic cells are small, which can change what leaves and the damage. Such cells were tested against much larger ones with Ar, on a learned potential. Where either cell lost an atom off its top, both lost as many in about 70%. The counts of broken bonds differed by 28% of their mean. Bonds are judged by distance."], "members": [{"member": "bare monoclinic HfO₂(-111)", "note": "In r²SCAN: The Ar is reflected, and keeps 32.17 eV (42.9% of its energy). Nothing else leaves within 471 fs. No bond is left broken or new. Its own record lists a doubt.", "r²SCAN": 42.9}, {"member": "fluorinated monoclinic HfO₂(-111), with 18.3 F per nm²", "note": "In r²SCAN: The Ar is reflected, and keeps 17.08 eV (22.8% of its energy). Knocked off the top: F. Once relaxed, atoms of the slab that have moved by over 1 Å: 4 F (the deepest began 0.7 Å beneath the host's top), of which 2 took a like atom's place. The furthest move is 2.60 Å. Bonds between its remaining atoms that are broken: 5 Hf–F and 2 Hf–O. New ones: 6 Hf–F and 1 Hf–O (2.08 to 2.47 Å).", "r²SCAN": 22.8}]}, {"quantity": "the projectile's greatest depth beneath the top layer of Hf atoms, in Å", "methods_and_checks": ["Each value is from one trajectory of a neutral atom into a slab at rest, by Born–Oppenheimer dynamics in VASP in the functional that is named. It hasn't been checked against measurements. That layer's height is the one above which the slab at rest has about one such atom per 30 Å²."], "members": [{"member": "bare monoclinic HfO₂(-111)", "note": "Its highest Hf, which is bonded to 6 O, lies 0.3 Å above that layer, and its highest atom of any kind 1.2 Å. Its own record lists a doubt.", "r²SCAN": -1.47}, {"member": "fluorinated monoclinic HfO₂(-111), with 18.3 F per nm²", "note": "Its highest Hf, which is bonded to 3 O and 5 F, lies 0.3 Å above that layer, and its highest atom of any kind 2.1 Å.", "r²SCAN": -1.67}]}, {"quantity": "the greatest kinetic energy of any of the slab's atoms, in eV", "methods_and_checks": ["Each value is from one trajectory of a neutral atom into a slab at rest, by Born–Oppenheimer dynamics in VASP in the functional that is named. It hasn't been checked against measurements."], "members": [{"member": "bare monoclinic HfO₂(-111)", "note": "Its own record lists a doubt.", "r²SCAN": 38.95}, {"member": "fluorinated monoclinic HfO₂(-111), with 18.3 F per nm²", "r²SCAN": 36.66}]}, {"quantity": "the potential energy at the step with the greatest force on the projectile, in eV", "methods_and_checks": ["Single points in VASP on structures from one r²SCAN trajectory for each member, counted from the slab at rest and the projectile far away. All the methods share those structures, and what an impact leaves is partly chance, so their agreement doesn't make a jump between members a trend. No such energy has been checked against a measurement."], "members": [{"member": "bare monoclinic HfO₂(-111)", "note": "Its own record lists a doubt.", "r²SCAN": 62.11, "r²SCAN+rVV10": 61.93, "PBEsol": 60.7, "RPBE": 62.9}, {"member": "fluorinated monoclinic HfO₂(-111), with 18.3 F per nm²", "r²SCAN": 22.4, "r²SCAN+rVV10": 22.23, "PBEsol": 21.35, "RPBE": 22.68}], "agreement": {"margin": 0.2, "all methods": {"on_each_member's_sign": {"agree": 2, "disagree": 0}, "on_each_pair's_order": {"agree": 1, "disagree": 0}}, "r²SCAN+rVV10 against r²SCAN": {"on_each_member's_sign": {"agree": 2, "disagree": 0}, "on_each_pair's_order": {"agree": 1, "disagree": 0}, "mean_difference": -0.175, "mean_absolute_difference_as_percent_of_the_mean_size": 0.4, "mean_absolute_difference_in_changes_between_members_as_percent_of_their_mean_size": 0.0}, "PBEsol against r²SCAN": {"on_each_member's_sign": {"agree": 2, "disagree": 0}, "on_each_pair's_order": {"agree": 1, "disagree": 0}, "mean_difference": -1.23, "mean_absolute_difference_as_percent_of_the_mean_size": 2.9, "mean_absolute_difference_in_changes_between_members_as_percent_of_their_mean_size": 0.9}, "RPBE against r²SCAN": {"on_each_member's_sign": {"agree": 2, "disagree": 0}, "on_each_pair's_order": {"agree": 1, "disagree": 0}, "mean_difference": 0.535, "mean_absolute_difference_as_percent_of_the_mean_size": 1.3, "mean_absolute_difference_in_changes_between_members_as_percent_of_their_mean_size": 1.3}}}]}